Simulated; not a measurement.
{"formula": "Ra6S5", "space_group": "C2/m", "property": "orbital make-up of the electronic states", "method": {"name": "r²SCAN+rVV10, with Löwdin's projections of the states", "program": "our DFT code", "known_error": "In our tests on 61 crystals, our DFT code and VASP agreed within 0.05 eV on a centre and 1 point on a share nine times in ten, but another choice of orbitals often changes a share by 10 to 60% of itself, and typically moves a centre by 0.1 eV, or by 0.3 for an early metal's d and 0.7 for a metal's p."}, "notes": ["Our DFT code projects the states on free atoms' orbitals, made orthogonal by Löwdin's method, and our own script averages over energy, so counts and shares are approximate.", "A shell's centre is the mean energy of the middle 80% of its filled states, over all its element's atoms, and its marks are the means around their 10% and 90% points. Its count includes its share of the bonds, so a formally empty shell has one too.", "Energies are from the Fermi level, and states are counted down to −17 eV. A shell may have gaps between its marks, so its centre is a mean and needn't be a level. Weight in a distant band can pull a mark far out, and the centre too.", "Densities of states are of both spins, and are converged to about 5%, except beside narrow peaks and in dips. Those at the Fermi level are averaged over about 0.1 eV, so beside a steep edge they take in its tail.", "The rest of the states lies in shells that aren't named, such as most elements' outer s, or in no orbital, as between the atoms. Most metals' empty p shells aren't projected on, so their neighbours' counts and shares take in part of that weight.", "The empty d shell of Ra is projected on for the shares, and not for the counts.", "The d shell of Ra is wide enough to take in part of the neighbours' states, so its weight at the Fermi level can be too high.", "The values leave out spin–orbit coupling.", "The remaining notes are on the crystal's structure and ground state.", "Nearly all the compounds of Ra from which the hull is built are copies of like elements' compounds, so a missing competing phase is likelier than usual."], "values": {"filled_shells": {"S 3p": {"electrons_per_atom": 5.5, "centre_eV": -3.49, "lower_mark_eV": -4.2, "upper_mark_eV": -3.1}}, "states_at_the_fermi_level_per_eV_per_atom": 0.34, "mean_states_per_eV_per_atom_in_ranges_from_the_fermi_level": {"−1.5 to 0 eV": 0.12, "−0.3 to 0 eV": 0.51, "0 to 0.3 eV": 0.21, "0 to 1.5 eV": 0.52}, "shares_at_the_fermi_level_percent": {"Ra 6d": 63, "S 3p": 6, "the rest": 30}, "states_at_the_fermi_level_per_eV_per_atom_of_its_element": {"Ra 6d": 0.39, "S 3p": 0.047}}, "structure": {"cell": {"a": 8.084, "b": 13.996, "c": 8.085, "beta": 109.48}, "sites": [["Ra", "4i", 0.2483, 0, 0.7519], ["Ra", "8j", 0.2511, 0.3323, 0.7505], ["S", "2a", 0, 0, 0], ["S", "4g", 0, 0.3325, 0], ["S", "4h", 0, 0.1664, 0.5]], "relaxed_in": "r²SCAN+rVV10", "starting_structure": "a guess, made by putting other elements into another crystal's structure, with its cell estimated from like compounds, by learned potentials and a fit to DFT's volumes"}, "ground_state": {"method": "r²SCAN+rVV10", "program": "our DFT code", "energy_above_hull_meV_per_atom": 47, "magnetic_order": "none"}, "notes_on_the_results": {"notes": ["Within 1.5 eV of the Fermi level the density of states, per eV and atom and averaged over about 0.1 eV, is highest (0.95) at +1.40 eV. Unaveraged, it is under 0.002, as in a gap or a very light band, from about −2.92 to −0.82 eV."]}, "run_times": {"this_property": ["Our DFT code, r²SCAN+rVV10 single point with density of states, 2 runs (11 atoms, 180 k-points, 900-point k-mesh for the density of states): 79 s to 2.4 min each on 16 vCPUs (Intel Xeon).", "Of these, the runs added for the analysis of the shells (methods run: r²SCAN+rVV10) used 21 vCPU-minutes.", "Of these, the runs added for the analysis of the Fermi level (methods run: r²SCAN+rVV10) used 39 vCPU-minutes.", "A calculation may also rest on runs that weren't added for it."]}}